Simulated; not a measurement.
{"series": "A film of a wurtzite-type crystal (0001), 8 cation planes thick, at the polar bulk's lattice, between Al(111) electrodes, polarised upwards, with one N vacancy in the layer of cation plane 5", "what_changes": "the film", "about": "These values are gathered from the members' own records, and the series may have further members that aren't given here. A pair of members is compared in the methods that have both. The methods disagree on it if two put it in opposite orders, each by more than any stated margin, and it's otherwise too close to tell if one is within that margin. Signs are counted likewise. A percentage is null where the mean size is within the margin. Agreement between methods doesn't show that they're right.", "quantities": [{"quantity": "the energy to make the defect, in eV, against half of N₂", "methods_and_checks": ["Each is a shorted, periodic stack at 0 K, relaxed in r²SCAN+rVV10 in VASP from one domain, with interfaces that the learned potential PET-MAD proposed. The other methods are single points on that structure. The electrodes are strained onto the film, by amounts and in cells that can differ between members. An alloy is one ordered arrangement. A stack with an electrode of pure Fe, Co or Ni has collinear spin, and any other has no spin, even if it's magnetic. A defect can trade electrons with the electrodes, and a charged one is then a sheet of charge, which can cost more than a dilute one would. These energies have no measured values to be checked against. Faces of nearly the same energy can have very different barriers, and the search can miss a lower one. Between HfO₂, Hf₀.₅Zr₀.₅O₂ and ZrO₂ on one electrode, beyond the usual shift between those films, 30% of the barriers differed by over 0.25 eV (14% of their mean), and the worst by 2.5 eV, which can reverse the change on switching. So such a difference may come from the face that was found, and not from the film or electrode."], "members": [{"member": "AlN", "note": "There is one in 58 Å², and the emptied site is 9.3 Å above the bottom cation plane. Its cell has 58 Å², with an electrode strained by up to 3%. It has doubts on a distorted electrode.", "r²SCAN+rVV10": 6.02, "PBEsol": 5.3, "LDA": 5.81, "RPBE": 4.78}, {"member": "Al₀.₆₇Sc₀.₃₃N", "note": "There is one in 55 Å², and the emptied site is 9.3 Å above the bottom cation plane. Its cell has 55 Å², with an electrode strained by up to 1%. It has doubts on a distorted electrode.", "r²SCAN+rVV10": 4.98, "PBEsol": 4.43, "LDA": 4.86, "RPBE": 3.96}], "agreement": {"margin": 0.05, "all methods": {"on_each_member's_sign": {"agree": 2, "disagree": 0}, "on_each_pair's_order": {"agree": 1, "disagree": 0}}, "PBEsol against r²SCAN+rVV10": {"on_each_member's_sign": {"agree": 2, "disagree": 0}, "on_each_pair's_order": {"agree": 1, "disagree": 0}, "mean_difference": -0.635, "mean_absolute_difference_as_percent_of_the_mean_size": 11.5, "mean_absolute_difference_in_changes_between_members_as_percent_of_their_mean_size": 16.3}, "LDA against r²SCAN+rVV10": {"on_each_member's_sign": {"agree": 2, "disagree": 0}, "on_each_pair's_order": {"agree": 1, "disagree": 0}, "mean_difference": -0.165, "mean_absolute_difference_as_percent_of_the_mean_size": 3.0, "mean_absolute_difference_in_changes_between_members_as_percent_of_their_mean_size": 8.7}, "RPBE against r²SCAN+rVV10": {"on_each_member's_sign": {"agree": 2, "disagree": 0}, "on_each_pair's_order": {"agree": 1, "disagree": 0}, "mean_difference": -1.13, "mean_absolute_difference_as_percent_of_the_mean_size": 20.5, "mean_absolute_difference_in_changes_between_members_as_percent_of_their_mean_size": 21.2}}}]}